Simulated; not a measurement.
{"film": "amorphous In–Ga oxide (In:Ga = 3:1)", "defect": "one H in an oxygen vacancy", "series": "Single H atoms in oxygen vacancies in amorphous In–Ga oxide (In:Ga = 3:1), from site to site", "method": "Plane-wave PAW DFT in our DFT code, at the one k-point (¼, ¼, ¼) and at the film's own fixed lattice. r²SCAN found the structures, with the middle of a smooth cutoff at 330 eV in the searches and then at 540 eV. HSE06, DD-PBE0 and HISS are single points at those structures, at 510 eV. DD-PBE0 has 1/ε∞ = 0.255 of exact exchange, by the film's calculated ε∞, and HISS is a double range-separated hybrid. An even number of electrons was relaxed without spin, and then tested for a lower magnetic state in r²SCAN, but in the hybrids only at saddles with a narrow gap. \"HSE06, relaxed\" is no single point, but has each structure converged again in HSE06. At each charge DFT relaxed starting structures about the site, and for a full shell that stayed there a learned potential proposed more. The lowest form at the site was taken, which needn't be the lowest in the cell. Where hops were searched, it then settled, step by step, into any lower minimum that it reaches with its electrons kept, either over less than 0.2 eV or, if that minimum is no hop away, by a way no higher than its lowest hop. Values are for the settled form unless they say otherwise. Only forms with the H on metal were searched, and a hydroxyl beside trapped electrons may lie lower. Further electrons count as the defect's if a metal within 4.2 Å of the H has a good share of them, so their trap may be a new bond beside it. Some starts at −1 moved metals or an O by 1 to 3 Å to make room for one, and how fast such a form arises is unknown. The learned potential followed up only the first round of those starts, and only where that gave a new or lower form. A hop moves an O or H by over 1.5 Å to another site, or changes what an H is bonded to. It keeps any trapped electrons at every minimum and saddle on its way, and in r²SCAN has a barrier back of at least 0.15 eV. Its barrier is r²SCAN's highest saddle over the start, with no zero-point energy or correction for images. Where it has several, those within 0.1 eV of that one were tested too, and some lower ones, as where its prefactor is large. Its rate adds the waiting time over any of them that lengthens the wait by a quarter or more in some method. An untested one may still be the slowest. A rate is along that one way, and counts no time in any minimum but the start. A hop's end may fall further. A single hop may be undone, so these aren't the activation energies of diffusion. Climbing-image nudged elastic bands (NEBs) ran towards the likeliest neighbouring minima. A saddle was sought at each hump, and any that converged was relaxed down both sides, until saddles, or NEBs with no hump, joined the two ends, or a few rounds had run. The lowest hops found are given, with each sort of end in turn. Rates are from harmonic transition-state theory with quantum modes and no thermal expansion, times Skodje and Truhlar's tunnelling factor for a parabolic barrier. A prefactor is one saddle's rate divided by exp(−barrier/kT), so it includes the zero-point energy, which the barrier leaves out. Every method's rate has r²SCAN's prefactor, in which any other mode within 15 cm⁻¹ of zero counts as 15. The modes are the whole cell's, at the lower cutoff. Structures and charges are r²SCAN's. In, Ga and Zn count as bonded to O within 2.65, 2.35 and 2.5 Å, and to H within 2.45, 2.2 and 2.25. A bond to O is broken or made if it passes that by 0.15 Å on both sides. Coordinates are in Å from the O, the vacant site, the H or the middle of two H.", "film's_making": "The film is modelled by 8 cubic, periodic and stoichiometric cells of 180 atoms, with no surface and no hydrogen of their own. A learned potential cooled each from a melt, at 10 K/ps from 1,900 to 700 K, at no pressure. r²SCAN relaxed the cells to zero pressure, though a cube keeps a shear stress of about 1 GPa, and aged them: it put a vacancy (neutral, and +2) or a proton at each O, or a hydride beside each metal atom, relaxed, undid that and relaxed again, and kept any form that was over 0.04 eV lower with no O–O or metal–metal bond. A wider search can still find lower ones. A sputtered or ALD film isn't made so, and its structure may differ.", "known_errors": "At 34 sites r²SCAN's search was repeated with twice the effort and another seed. Of their 50 lowest barriers, 37 stayed within 0.05 eV. The rest moved by a median of 24%, and three several-fold, mostly as the defect began in another form. At the full cutoff and with opposite finite differences, 12 hops' r²SCAN prefactors moved by 0.08 of a decade (root mean square; 20%), but the harmonic approximation itself wasn't tested. Converged again in cells eight times as large, in r²SCAN at the lower cutoff, 61 barriers moved by 0.10 eV (root mean square; 12% of their mean), and most where the defect rearranges the film widely. Nine more had saddles whose filled level lay over r²SCAN's conduction edge or within 0.3 eV of it, and at least four of those ionised. Even with their electrons kept at the defect, the nine fell by 25% on average (17% in HSE06 at those structures), and two by over 75%. At the same structures, 31 r²SCAN barriers differed in VASP by 0.05 eV (root mean square; 6%). Against the RPA at the same structures, 36 barriers of defects with H were on average 12% lower in r²SCAN, and 7 to 8% in HSE06 and DD-PBE0, while HISS's scattered by 12%. For 24 of bare vacancies, the root mean square difference was 5% in HSE06 and DD-PBE0, 10% in r²SCAN and 14% in HISS.", "lab_check": "We found no measured barrier or rate that is known to be this defect's, so these values are unchecked. Models of films' anneals and transistors' drift that were built on like calculations have missed their tests against measurements.", "cell": {"atoms": "In54 Ga18 O108", "side_Å": 13.26, "film's_density_g/cm³": 6.51}, "site": "cell 4, site 145 (In4), an O that was chosen at random, apart from its cell's others", "charges": [{"charge": "+1", "start": {"vacant_O_site_in_the_perfect_film": {"its_metals_(and_how_many_O_each_has)": "In at 2.11 Å (6 O), In at 2.24 Å (6 O), In at 2.26 Å (6 O), In at 2.32 Å (5 O)", "Bader_charge_e": -1.28, "electron's_potential_energy_over_the_mean_at_O_eV": 0.41}, "hydrogen_is": "H on metal", "hydrogen": [{"nearest_O_Å": 2.546, "its_metals": "In at 1.88 Å (5 O), In at 2.16 Å (5 O), In at 2.44 Å (5 O)", "Bader_charge_e": -0.48}]}, "search": "36 relaxations at neighbouring places, 10 NEBs and 13 saddles", "ionising": "It can give electrons to the conduction band, as it becomes a hydroxyl. In r²SCAN the lowest such way found has its top 1.18 eV over the start. That is only an upper bound, and has no rate, since the band lies well over its true edge at this k-point.", "hops": [{"hop": "from H on metal to a hydroxyl", "saddles_on_the_way": 1, "H_moves_Å": [1.98], "film's_change": {"furthest_move": "O by 0.44 Å", "bonds_broken": "1 In–O"}, "saddle": {"its_unstable_mode_moves_most": "H", "hydrogen": [{"nearest_O_Å": 1.401, "next_O_Å": 2.78, "between_those_O_Å": 3.01, "nearest_O's_metals": "In at 2.08 Å (5 O), In at 2.16 Å (5 O), In at 2.25 Å (6 O)", "its_metals": "In at 1.84 Å (3 O), In at 2.35 Å (5 O)", "Bader_charge_e": -0.03}], "atoms_within_3.5_Å_of_the_moving_H_xyz": "H 0.00 0.00 0.00; O -0.32 0.86 -1.06; In 0.80 -0.03 1.65; In 1.11 -0.45 -2.02; In -2.31 0.29 -0.86; O -0.82 2.08 1.65; In 0.40 2.79 -0.14; O -2.44 -1.39 0.35; O 2.77 -0.37 -0.51; O 1.70 1.89 1.52; In -1.06 -2.60 1.27; O -0.40 -1.32 2.86; O 0.07 -2.13 -2.70", "imaginary_wavenumber_cm⁻¹": 1114}, "end": {"hydrogen_is": "a hydroxyl", "hydrogen": [{"nearest_O_Å": 0.995, "next_O_Å": 2.54, "between_those_O_Å": 2.96, "nearest_O's_metals": "In at 2.14 Å (5 O), In at 2.24 Å (5 O), In at 2.40 Å (6 O)", "Bader_charge_e": 0.45}], "trapped_electrons": {"of_the_highest_filled_level": "In with 3 O has 16% (and gains 0.67 e)"}}, "end_over_the_start_eV": {"r²SCAN": 0.72, "HSE06": 0.74, "DD-PBE0": 0.8, "HISS": 1.13, "HSE06, relaxed": 0.7}, "barrier_eV": {"r²SCAN": 1.18, "HSE06": 1.2, "DD-PBE0": 1.22, "HISS": 1.4, "HSE06, relaxed": 1.19}, "barrier's_range_across_methods": {"eV": 0.22, "percent_of_their_mean": 18}, "zero-point_change_eV": -0.05, "rates": {"100 °C": {"prefactor_THz": 49.0, "log10_of_the_rate_per_second": {"r²SCAN": -2.2, "HSE06": -2.5, "DD-PBE0": -2.8, "HISS": -5.2, "HSE06, relaxed": -2.4}, "range_in_decades": 2.9, "H's_rate_over_D's": 2.7}, "250 °C": {"prefactor_THz": 23.0, "log10_of_the_rate_per_second": {"r²SCAN": 2.0, "HSE06": 1.8, "DD-PBE0": 1.6, "HISS": -0.1, "HSE06, relaxed": 1.9}, "range_in_decades": 2.1, "H's_rate_over_D's": 1.9}, "400 °C": {"prefactor_THz": 17.0, "log10_of_the_rate_per_second": {"r²SCAN": 4.4, "HSE06": 4.3, "DD-PBE0": 4.1, "HISS": 2.8, "HSE06, relaxed": 4.3}, "range_in_decades": 1.6, "H's_rate_over_D's": 1.6}}, "notes": ["At the end, in r²SCAN, the highest filled level lies over the conduction edge or within 0.3 eV of it, so in a larger cell the band may take its electrons."]}]}], "note_on_the_runs": "A run of rough relaxations has up to four, with the time of all and the steps of the longest.", "run_times": ["rough r²SCAN relaxations of a search, in our DFT code, 9 runs (180 atoms): 395 to 594 s each on 8 vCPUs (AMD EPYC).", "rough r²SCAN bands, with their saddles and descents, in our DFT code, 10 runs (180 atoms): 752 to 3,131 s each on 8 vCPUs (AMD EPYC, Intel Xeon).", "r²SCAN saddle search and single point, in our DFT code, 2 runs (180 atoms): 374 to 594 s each on 8 vCPUs (AMD EPYC).", "single points in HSE06, DD-PBE0, HISS, with the search for lower states, in our DFT code, 2 runs (180 atoms): 43 to 162 s each on one H200.", "HSE06 saddle search and single point, in our DFT code (180 atoms): 32 s on one H200.", "r²SCAN relaxation and single point, in our DFT code (180 atoms): 477 s on 8 vCPUs (AMD EPYC).", "HSE06 relaxation and single point, in our DFT code (180 atoms): 23 s on one H200.", "the whole cell's rough r²SCAN force constants, by finite differences, in our DFT code, 2 runs (180 atoms): 218 to 238 s each on one H200."]}